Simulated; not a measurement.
{"series": "Pairs of Y on a site of Zr with a defect on a site of O in monoclinic ZrO2, at the charge +3", "what_changes": "the partner", "about": "These values are gathered from the members' own records, and the series may have further members that aren't given here. A pair of members is compared in the methods that have both. The methods disagree on it if two put it in opposite orders, each by more than any stated margin, and it's otherwise too close to tell if one is within that margin. Signs are counted likewise. A percentage is null where the mean size is within the margin. Agreement between methods doesn't show that they're right.", "quantities": [{"quantity": "the relaxation volume with the Fermi level tied to the conduction band's edge, in Å³", "methods_and_checks": ["Plane-wave PAW DFT, from supercells' stresses, with each method on its own lattice. Against measurements, and as a share of their mean size, HSE06 missed the volumes of 12 dopants in Si, Ge, GaAs and diamond by 20% on average, the pressure shifts of 16 levels in Si, Ge, GaAs and InP by 19%, and the traceless dipoles of 6 defects in Si and diamond by 26%, with every clear sign right. Most of those levels' shifts are largely the band's own. No other host was checked, and so no oxide or nitride."], "members": [{"member": "C on a site of O", "HSE06": 12.0, "DD-r²SCAN": 16.1, "r²SCAN": 15.9}, {"member": "N on a site of O", "HSE06": 10.5, "DD-r²SCAN": 13.8, "r²SCAN": 13.7}], "agreement": {"margin": 0.7, "all methods": {"on_each_member's_sign": {"agree": 2, "disagree": 0}, "on_each_pair's_order": {"agree": 1, "disagree": 0}}, "DD-r²SCAN against HSE06": {"on_each_member's_sign": {"agree": 2, "disagree": 0}, "on_each_pair's_order": {"agree": 1, "disagree": 0}, "mean_difference": 3.7, "mean_absolute_difference_as_percent_of_the_mean_size": 32.9, "mean_absolute_difference_in_changes_between_members_as_percent_of_their_mean_size": 53.3}, "r²SCAN against HSE06": {"on_each_member's_sign": {"agree": 2, "disagree": 0}, "on_each_pair's_order": {"agree": 1, "disagree": 0}, "mean_difference": 3.55, "mean_absolute_difference_as_percent_of_the_mean_size": 31.6, "mean_absolute_difference_in_changes_between_members_as_percent_of_their_mean_size": 46.7}}}]}